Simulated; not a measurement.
{"reaction": "WCl6 + SiH(CH3)3 → WHCl5 + SiCl(CH3)3", "what": "Exchange of ligands in the gas: Cl on W changes places with H on the Si of SiH(CH3)3.", "about": "One reaction of two uncharged molecules in the gas. The first is a precursor for atomic layer or chemical vapour deposition, a fragment of one or the product of its earlier exchanges, and the other a co-reactant, etchant, by-product or radical that it may meet. Such reactions run where doses overlap, and are only analogues of those on a surface. The reaction was listed by rule, so the same pair may react faster in another way, and its molecules may never have been made. Each is taken as a monomer, though some, such as BH3 and many of Al's, dimerise. Formulas show which atoms are joined, and no multiple bonds.", "method": {"program": "PySCF 2.15.1, in Gaussian basis sets with density fitting. Elements beyond Kr have scalar-relativistic core potentials, and lighter ones no relativity.", "search": "The learned potential OrbMol-v2 searched each molecule's shapes, conformers and spins. It sought the path from random guesses with the bonds half made, and by drawing the free molecules together, and followed each saddle down on both sides. Isomers of one complex are taken to interconvert freely.", "structures": "The lowest few forms of each molecule and the lowest path's saddles were relaxed in ωB97X-D3(BJ), in def2-TZVP with def2-SVP on C and H. So were that path's intermediates, and the reactants' complex and the deepest one where the potential binds them by over 34 kJ/mol, in one whole spin. That functional also gave the harmonic vibrations (by finite differences), the dipoles, the Mayer bond orders and the Hirshfeld charges, whose free atoms are spherical, spin-restricted Hartree–Fock ones.", "energies": "Single points on those structures in def2-TZVPD, with no counterpoise correction. ωB97M-V is the main method, and each molecule has the spin that is lowest in it. Open shells are unrestricted, and so is a singlet saddle, pair's complex or molecule with a partly filled d shell, where ωB97X-D3(BJ) finds that lower. Those states were tested for stability only in that functional, from which the others start. The d⁰ molecules of Cr, Ru and Os were tested too, unless a doubt says otherwise, but are taken as open shells only where all four functionals prefer that by 8 kJ/mol or more, since exact exchange favours it. Other singlet molecules are restricted and untested. r²SCAN has no exact exchange, and usually puts barriers too low. Spin–orbit coupling is left out, but for the levels of free O, OH and halogen atoms, which are from separate first-order PBE0 runs in our DFT code.", "CCSD(T)": "On restricted Hartree–Fock orbitals with a frozen core, in def2-TZVPP, plus MP2's change on going to def2-QZVPP. It isn't extrapolated to a complete basis. Transition metals' outer s and p shells, and the d shells of Ga to Br and In to I, are correlated in these valence bases with no counterpoise correction, which overbinds their saddles and complexes (by up to 26 kJ/mol, or 39%, in a few tests in MP2).", "thermal_terms": "Ideal gases at 1 bar, of rigid rotors with unscaled harmonic vibrations, each in one conformer. The entropy of modes under about 100 cm⁻¹ is damped by Grimme's formula. All the methods share these terms.", "rates": "Transition-state theory from the free reactants over each saddle, with Eckart's tunnelling. That is in series with their meeting, as hard spheres 5 Å across, and with the products' parting, by detailed balance with such a meeting (or for a single product, with its falling apart at kT/h). They're forward rates, in the limit of high pressure, with any complex in a steady state. An error of 10 kJ/mol changes one eightfold at 300 °C. The shared entropies' error can be tenfold too, and isn't in the spread."}, "known_errors": ["Against measurements on small molecules, ωB97M-V missed three of our five marks. Its reaction enthalpies are off by 7 kJ/mol on average (8%) in 27 cases with no transition metal, which passed, and by 20 (24%) in 14 with one, which missed. Its 16 rates of abstraction are off threefold on average, which passed. Its 12 other rates are off twentyfold, and their changes between like cases by 106%, which missed. The worst are its only two of transition metals: Ti(NMe2)4 with NH3 is ten million times too slow, for no known reason, and Fe(CO)4 with H2, which changes spin, 20,000 times too fast. Its 20 activation energies are off by 7 kJ/mol (42%), which missed. In that order CCSD(T), which lacks that Ti case, is off by 6%, 16%, elevenfold, eightfold and 21%. Four more cases have no calculated rate. Nearly all the rates are of silanes and germanes, and none is of Mo, W, Ru, Rh or Ir, nor of an exchange between centres, a silylation, an addition to an oxo or a transfer of O.", "In 47 random cases with a rate, most of them small, a separate search from other random starts gave one over ten times higher in 1 (2%), by 300,000 times, and over ten times lower in 2.", "DFT refines only the potential's lowest saddle for a stage, unless that fails. "], "molecules": {"WCl6": {"spin": "singlet", "reacting_bonds": ["W–Cl 2.27 Å, order 1.17"], "charges_e": ["W +0.57"], "dipole_D": 0.01, "symmetry_number": 24}, "SiH(CH3)3": {"spin": "singlet", "reacting_bonds": ["Si–H 1.49 Å, order 0.94"], "charges_e": ["Si +0.36"], "dipole_D": 0.64, "symmetry_number": 3}, "WHCl5": {"spin": "singlet", "reacting_bonds": ["W–H 1.65 Å, order 0.87"], "charges_e": ["W +0.53"], "dipole_D": 0.9, "symmetry_number": 1}, "SiCl(CH3)3": {"spin": "singlet", "reacting_bonds": ["Si–Cl 2.08 Å, order 1.09"], "charges_e": ["Si +0.39"], "dipole_D": 2.32, "symmetry_number": 3}}, "reaction_enthalpy_at_298_K_kJ_mol": {"ωB97M-V": -48.8, "PW6B95-D3(BJ)": -26.4, "PBE0-D3(BJ)": -30.8, "r²SCAN-D4": -13.2, "CCSD(T)": -35.9, "range": "35.6 kJ/mol, 115% of their mean size", "signs": "agree"}, "of_which_zero_point_kJ_mol": 3.0, "reaction_entropy_at_298_K_J_mol_K": 31.7, "ωB97M-V_reaction_free_energy_at_1_bar_kJ_mol": {"100 °C": -60.8, "200 °C": -64.2, "300 °C": -67.5, "400 °C": -70.9}, "paths": [{"whole_spin": "singlet", "tries": 128, "path": "The lowest found. A lower one may exist.", "stages": [{"saddle_between": "the reactants' complex and the products' complex, by descents on the potential, whose saddle is like this one", "imaginary_mode_cm-1": "111i", "enthalpy_over_the_free_reactants_at_298_K_kJ_mol": {"ωB97M-V": 42.4, "PW6B95-D3(BJ)": 48.9, "PBE0-D3(BJ)": 49.9, "r²SCAN-D4": 67.5, "range": "25.1 kJ/mol, 48% of their mean size", "signs": "agree"}, "of_which_zero_point_kJ_mol": 5.0, "entropy_at_298_K_J_mol_K": -164.4, "parting": ["W–Cl 2.48 Å, order 0.74", "Si–H 1.68 Å, order 0.34"], "forming": ["W–H 1.76 Å, order 0.51", "Si–Cl 2.63 Å, order 0.33"], "other_bonds_between_the_two": ["W–Si 3.31 Å, order 0.14"], "charge_on_the_first_reactants_atoms_e": -0.17, "structure_Å": "W 0.00 0.00 0.00; Cl 0.98 1.55 -1.32; Cl -1.97 1.51 -0.09; Cl 0.12 1.27 1.93; Cl 0.75 -1.66 -1.54; Cl -1.49 -1.51 0.80; Cl 1.88 -0.85 1.01; C -3.92 -0.31 -1.66; H -4.51 -0.79 -2.46; H -4.50 0.53 -1.24; H -3.77 -1.06 -0.87; Si -2.30 0.24 -2.37; H -0.97 -0.21 -1.45; C -1.72 -1.03 -3.60; H -1.71 -2.05 -3.18; H -2.45 -1.01 -4.43; H -0.72 -0.81 -4.00; C -2.17 1.91 -3.15; H -2.45 1.82 -4.21; H -1.13 2.28 -3.11; H -2.82 2.65 -2.66"}]}], "rates": {"°C": [100, 200, 300, 400], "log10_rate_constant_cm3_per_molecule_and_s": {"ωB97M-V": [-21.0, -19.6, -18.6, -18.0], "PW6B95-D3(BJ)": [-21.9, -20.3, -19.2, -18.5], "PBE0-D3(BJ)": [-22.0, -20.4, -19.3, -18.5], "r²SCAN-D4": [-24.5, -22.4, -20.9, -19.9], "range": [3.5, 2.8, 2.3, 1.9]}, "ωB97M-V_log10_chance_per_collision": [-11.4, -10.1, -9.2, -8.5], "ωB97M-V_limited_at_300_°C_by": "a saddle", "ωB97M-V_tunnelling_factor_at_the_highest_saddle": [1.0, 1.0, 1.0, 1.0]}, "doubts": ["Some of these results are doubtful; see the notes after them."], "notes_on_the_results": {"doubts": ["On the potential the singlet saddle's descent towards the reactants stops in a strained form, about 38 kJ/mol over them. The way between the two wasn't sought, so the barrier may be higher."]}, "run_times": ["search over shapes, conformers and spins, with the learned potential OrbMol-v2, 4 runs (7 to 14 atoms): 17 to 29 s each on 4 vCPUs (AMD EPYC, Intel Xeon).", "ωB97X-D3(BJ) relaxations and vibrations, and single points in four functionals, in PySCF, 3 runs (7 to 14 atoms): 279 to 561 s each on 8 vCPUs (AMD EPYC, Intel Xeon).", "ωB97X-D3(BJ) relaxations and vibrations, and single points in four functionals, in PySCF (14 atoms): 213 s on 4 vCPUs (AMD EPYC).", "search for a reaction's path, with the learned potential OrbMol-v2, 2 runs (21 atoms): 654 to 700 s each on 16 vCPUs (AMD EPYC).", "ωB97X-D3(BJ) saddle search and vibrations, and single points in four functionals, in PySCF (21 atoms): 2,926 s on 16 vCPUs (AMD EPYC).", "CCSD(T) in a triple-zeta basis, and MP2 in that and a quadruple-zeta one, in PySCF, 3 runs (7 to 14 atoms): 504 to 1,409 s each on 16 vCPUs (AMD EPYC).", "CCSD(T) in a triple-zeta basis, and MP2 in that and a quadruple-zeta one, in PySCF (14 atoms): 525 s on 8 vCPUs (Intel Xeon)."]}